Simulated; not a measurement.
{"formula": "Gd2SiO4(CO3)", "space_group": "P-1", "property": "magnetic ground state among collinear orders", "method": {"name": "r²SCAN", "program": "dft", "known_error": "On compounds whose moments are Gd's in our tests, it told rightly whether a magnet has a net moment or is an antiferromagnet in 74 of 88, and gave a net moment to 14 of the 68 antiferromagnets. Its competing phases and elements may have used any of our builds. Put on one zero, their energies agreed within 0.13 meV per atom in nine of ten, but about one magnetic run in fifty ended in another state."}, "notes": ["The moments are spins alone, and a site's is that within a sphere whose radius is about 0.4 of its atom's shortest bond.", "A label such as Gd1 counts that element's sites, in the structure's order.", "The gap in r²SCAN is typically 20 to 30% too narrow, by our tests."], "caution": "Some of these results are doubtful; see the notes after them.", "values": {"magnetic_order": "antiferromagnetic", "kind_of_order_is_decided_in_this_method": true, "net_moment_μB_per_formula_unit": 0.0, "site_moments_μB": {"Gd1": [6.87, -6.87], "Gd2": [6.88, -6.88]}, "list_of_orders": [{"order": "the ground state's order (spins opposed in all of the Gd2–Gd2 pairs at 3.54 Å, all of the Gd1–Gd1 pairs at 3.69 Å, all of the Gd1–Gd2 pairs at 3.70 Å, all at 3.81 Å and all of the Gd2–Gd2 pairs at 3.89 Å)", "energy_meV_per_magnetic_atom": -1.3}, {"order": "spins opposed in all of the Gd2–Gd2 pairs at 3.54 Å, all of the Gd1–Gd1 pairs at 3.69 Å, all of the Gd1–Gd2 pairs at 3.70 Å, all at 3.81 Å and none of the Gd2–Gd2 pairs at 3.89 Å", "energy_meV_per_magnetic_atom": -1.3}, {"order": "spins opposed in all of the Gd2–Gd2 pairs at 3.54 Å, none of the Gd1–Gd1 pairs at 3.69 Å, all of the Gd1–Gd2 pairs at 3.70 Å, all at 3.81 Å and all of the Gd2–Gd2 pairs at 3.89 Å", "energy_meV_per_magnetic_atom": -1.1}, {"order": "parallel spins", "energy_meV_per_magnetic_atom": 0}]}, "structure": {"cell": {"a": 6.538, "b": 6.629, "c": 6.749, "alpha": 95.47, "beta": 116.58, "gamma": 92.09}, "sites": [["Gd", "2i", 0.2382, 0.3371, 0.3061], ["Gd", "2i", 0.249, 0.0878, 0.7965], ["Si", "2i", 0.2391, 0.8444, 0.2619], ["C", "2i", 0.3076, 0.591, 0.7669], ["O", "2i", 0.0129, 0.254, 0.9291], ["O", "2i", 0.1607, 0.7182, 0.7512], ["O", "2i", 0.1675, 0.0168, 0.4096], ["O", "2i", 0.236, 0.4082, 0.6646], ["O", "2i", 0.3792, 0.6736, 0.4118], ["O", "2i", 0.3814, 0.9685, 0.1592], ["O", "2i", 0.4772, 0.3555, 0.1211]], "relaxed_in": "r²SCAN", "starting_structure": "a guess, made by putting other elements into another crystal's structure, and relaxing or resizing it with learned potentials"}, "ground_state": {"method": "r²SCAN", "program": "dft", "energy_above_hull_meV_per_atom": 0}, "notes_on_the_results": {"notes": ["By their coarse meshes of k-points, the list's energies can be several meV off.", "Spins are opposed in all of the Gd2–Gd2 pairs at 3.54 Å and in all of the Gd1–Gd1 pairs at 3.69 Å. The spins form alternating (1 −1 0) layers, 1.2 to 3.4 Å apart.", "This is the lowest state found from 34 collinear starts. The list's distances and energies, per Gd, are from rougher runs with fewer k-points, on the structure relaxed from parallel spins. With the full k-points, and relaxed only where that promised a gain, this state lies 1.3 meV per Gd below parallel spins. Relaxing this order promised next to no gain, so its structure is the one to which the parallel start relaxed. The list leaves out further states, from −1.0 up."]}}